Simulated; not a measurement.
{"property": "local vibrational modes of a defect", "host": "4H-SiC", "formula": "SiC", "defect": "C on a site of Si paired with Ge on a site of Si", "symbol": "C_Si–Ge_Si", "charge": "0", "space_group_of_the_host": "P6_3mc", "series": ["Local modes of C on a site of Si paired with another defect, in 4H-SiC", "Local modes of C_Si–Ge_Si in 4H-SiC, by charge", "Local modes of C_Si–Ge_Si(0) across hosts"], "method": "Every value is calculated by DFT, and not measured, in the plane-wave PAW program VASP 6.6.1, and is in the meta-GGA r²SCAN unless it's under another method's name. The cell has 96 sites, on the lattice of r²SCAN in our DFT code, with one mean-value k-point, a cutoff of 500 eV and the PAW files C_GW_new, Ge_d and Si. Each run began with a rough one in PBEsol. The form and spin that it starts from were the lowest at this charge in HSE06, in a search of many sites, shapes and spins in our DFT code, on an earlier build, in which this charge is stable for some Fermi levels. That leaves out states whose carrier spreads into the host's bands. Such a search misses a lower form in about 4% of cases. r²SCAN relaxed that start, and moved the light atom (C#1) by ±0.02 Å along three axes. The other force constants began as the perfect supercell's in r²SCAN, with guessed springs for new bonds. Those that a local mode needs were then calculated, by further moves along it, until at least 95% of it lay along calculated moves. That analysis is by our own code. To compare methods, the screened hybrid HSE06 and the GGAs PBEsol and RPBE were each set to relax the defect in that cell, and to move it there along the highest of those modes, up to three (only the highest of a degenerate set), allowing for a small change in their shape. All keep that one lattice. Each method's own would change its values. There is no dispersion term, spin–orbit coupling, temperature or zero-point expansion of the lattice.", "lab_check": "For modes of heavier atoms, r²SCAN passed a check against 45 measured lines in semiconductors, with none in an oxide. It found no mode for one. Its harmonic values of the rest were 2.0% off on average and 9% at worst, and its changes between defects in one host were 8% off, with the right sign in 269 of the 270 that were over 3%. HSE06 was about 2% off, and PBEsol and RPBE 3 to 4% too low. Over both H and heavier atoms, 45 isotope shifts were 4.6% off. Most of the measured lines were read in abstracts, reviews and tables, and no mode in a gap of the host's bands was among them.", "known_error": "In 95 defects in oxides, nitrides and other crystals with wide gaps, a cell of about twice this size changed local modes by 0.5% on average and 2.6% at most, but for one that relaxed otherwise. A 2×2×2 k-mesh changed those of about 120 defects by 0.2% on average and 3% at most. Harder PAW files at 950 eV changed 115 defects' modes by 0.5% on average and 7% at most. Moving every atom changed three defects' by at most 0.2%. A mode near a band's edge can count as local in one cell and not in another, and one can be missed if it's weakly localised, above all in a gap, or if it lies mostly on a displaced neighbour. Under 1,000 cm⁻¹ HSE06's values, which come from its forces, are now and then rough. ", "definitions": "A local mode here lies outside the perfect crystal's phonon bands (over 1% above their top, or in a gap and 2.5% clear of them), and has at least 30% of its kinetic energy on the light atoms and their neighbours. The defect's other atoms may have modes of their own, which are given apart, and only where they were calculated and lie over 2% above the bands. The point group is that of the atoms within about 3 Å of the defect, to 0.05 Å. Modes that it makes degenerate are given as one, at their mean, since the cell's shape and its k-points can split them, and can lower the point group too. Wavenumbers are harmonic unless they're called anharmonic, and are for each element's commonest isotope. Whether a mode shows in infrared absorption or Raman scattering isn't calculated. A light atom's force constants and own wavenumbers are with every other atom held, along its three principal axes, and aren't lines of a spectrum. Its quartiles are those of the wavenumbers among which its kinetic energy along that axis is shared once all atoms move. Inside the host's bands these are rough, since they rest mostly on the perfect crystal's force constants, and are no sharp lines. A small v is a vacancy.", "structure_in_r²SCAN": {"shape": "One Ge lies on a 4-fold site of Si, with 4 C at 1.94 to 2.00 Å. One C lies on a 4-fold site of Si, with 4 C at 1.66 to 1.68 Å. Those two atoms are 3.05 Å apart.", "point_group": "Cs", "atoms_Å": {"C#1": "0.000 0.000 0.000", "C#2": "-1.368 0.789 -0.505", "C#3": "1.364 0.791 -0.573", "C#4": "-0.004 -1.579 -0.573", "C#5": "0.001 -0.003 1.685", "Ge#6": "-1.512 0.873 -2.500"}, "largest_force_left_eV/Å": 0.008}, "electrons_in_r²SCAN": {"net_spin_μB": 0, "least_gap_within_one_spin_at_the_k_point_eV": 3.0, "energies_of_other_net_spins_above_it_unrelaxed_eV": {"2 μB": 2.97}}, "top_of_the_host's_phonon_bands_in_r²SCAN": "956 cm⁻¹, from the force constants of a perfect cell of 160 sites. Those lack the long-range field of the longest longitudinal optical waves, which may lie higher, or in a gap. Without that field a gap among the optical bands can also close, and a mode in it then isn't listed.", "local_modes": [{"r²SCAN_wavenumber_cm⁻¹": 715, "degeneracy": 1, "lies": "in the gap between the host's phonon bands, from 627 to 740 cm⁻¹", "motion": "It's mostly a motion of other atoms, with under a tenth of its kinetic energy on C#1.", "shares_of_its_kinetic_energy": {"C#5": 0.21, "C#2": 0.16, "C#3": 0.14, "C#4": 0.13}, "moves_for_a_longest_of_1": {"C#1": "-0.17 0.08 0.03", "C#2": "-0.07 0.00 -0.88", "C#3": "0.76 0.24 0.15", "C#4": "0.24 -0.74 0.10", "C#5": "-0.63 0.31 0.71", "Ge#6": "0.04 -0.02 0.05"}, "changes_of_bonds_with_those_moves": {"C#1–C#2": 0.16, "C#1–C#3": 0.79, "C#1–C#4": 0.74, "C#1–C#5": 0.68}, "by_method_cm⁻¹": {"r²SCAN": 715, "HSE06": 731, "PBEsol": 717, "RPBE": 717}, "methods'_range_as_%_of_their_mean": 2.2}, {"r²SCAN_wavenumber_cm⁻¹": 698, "degeneracy": 1, "lies": "in the gap between the host's phonon bands, from 627 to 740 cm⁻¹", "motion": "It mainly stretches C#2–C#1.", "shares_of_its_kinetic_energy": {"C#2": 0.31, "C#4": 0.12, "C#3": 0.12, "C#1": 0.11, "C#5": 0.08}, "moves_for_a_longest_of_1": {"C#1": "0.46 -0.28 0.28", "C#2": "-0.59 0.33 -0.73", "C#3": "-0.07 -0.35 0.51", "C#4": "0.30 0.25 0.49", "C#5": "0.04 -0.04 -0.52", "Ge#6": "0.01 -0.01 0.05"}, "changes_of_bonds_with_those_moves": {"C#1–C#2": 1.46, "C#1–C#3": -0.55, "C#1–C#4": -0.57, "C#1–C#5": -0.8}, "isotopes_in_r²SCAN": [{"change": "¹³C in place of ¹²C at C#1", "wavenumber_cm⁻¹": 695, "shift_cm⁻¹": -3.1}, {"change": "¹³C in place of ¹²C at C#2", "wavenumber_cm⁻¹": 688, "shift_cm⁻¹": -9.7}], "by_method_cm⁻¹": {"r²SCAN": 698, "HSE06": 717, "PBEsol": 699, "RPBE": 704}, "methods'_range_as_%_of_their_mean": 2.7}, {"r²SCAN_wavenumber_cm⁻¹": 686, "degeneracy": 1, "lies": "in the gap between the host's phonon bands, from 627 to 740 cm⁻¹", "shares_of_its_kinetic_energy": {"C#4": 0.34, "C#5": 0.23, "C#1": 0.13, "C#3": 0.02, "C#2": 0.02}, "moves_for_a_longest_of_1": {"C#1": "0.04 0.46 0.39", "C#2": "-0.03 0.13 0.20", "C#3": "-0.14 0.11 0.20", "C#4": "0.05 -0.93 -0.35", "C#5": "0.07 0.13 -0.81"}, "changes_of_bonds_with_those_moves": {"C#1–C#3": -0.24, "C#1–C#4": 1.57, "C#1–C#5": -1.2}, "isotopes_in_r²SCAN": [{"change": "¹³C in place of ¹²C at C#1", "wavenumber_cm⁻¹": 683, "shift_cm⁻¹": -3.1}], "by_method_cm⁻¹": {"r²SCAN": 686, "HSE06": 720, "PBEsol": 706, "RPBE": 701}, "methods'_range_as_%_of_their_mean": 4.8}, {"r²SCAN_wavenumber_cm⁻¹": 685, "degeneracy": 1, "lies": "in the gap between the host's phonon bands, from 627 to 740 cm⁻¹", "motion": "It mainly stretches C#3–C#1.", "shares_of_its_kinetic_energy": {"C#3": 0.39, "C#5": 0.15, "C#1": 0.13, "C#4": 0.06}, "moves_for_a_longest_of_1": {"C#1": "-0.36 -0.33 0.31", "C#2": "-0.12 -0.06 0.16", "C#3": "0.82 0.38 -0.43", "C#4": "-0.17 0.23 0.27", "C#5": "-0.06 -0.11 -0.61"}, "changes_of_bonds_with_those_moves": {"C#1–C#3": 1.54, "C#1–C#4": -0.52, "C#1–C#5": -0.92}, "isotopes_in_r²SCAN": [{"change": "¹³C in place of ¹²C at C#1", "wavenumber_cm⁻¹": 682, "shift_cm⁻¹": -3.4}, {"change": "¹³C in place of ¹²C at C#3", "wavenumber_cm⁻¹": 673, "shift_cm⁻¹": -12.1}]}], "light_atoms_in_r²SCAN": [{"atom": "C#1", "neighbours_Å": {"C#2": 1.658, "C#3": 1.677, "C#4": 1.679, "C#5": 1.685}, "principal_axes": [{"axis": "-0.79 0.42 -0.44", "force_constant_eV/Å²": 22.1, "own_wavenumber_cm⁻¹": 708, "quartiles_cm⁻¹": [590, 700, 810]}, {"axis": "0.45 0.89 0.04", "force_constant_eV/Å²": 21.2, "own_wavenumber_cm⁻¹": 693, "quartiles_cm⁻¹": [590, 640, 810]}, {"axis": "-0.41 0.17 0.90", "force_constant_eV/Å²": 20.8, "own_wavenumber_cm⁻¹": 687, "quartiles_cm⁻¹": [580, 620, 800]}]}], "bonds_by_method_Å": {"mean from C#1 to C#2, C#3, C#4 and C#5": {"r²SCAN": 1.675, "HSE06": 1.664, "PBEsol": 1.656, "RPBE": 1.664}}, "host_crystal": {"primitive_cell_Å": ["3.0779 0.0000 0.0000", "-1.5390 2.6655 0.0000", "0.0000 0.0000 10.0772"], "supercell_matrices": {"96 sites": [[4, 2, 0], [-2, 2, 0], [1, 2, 1]]}}, "run_times": ["r²SCAN relaxation, force constants and local modes, in VASP, in the small cell (96 atoms): 3,282 s on 16 vCPUs (AMD EPYC).", "HSE06 relaxation and displacements, in VASP, in the small cell (96 atoms): 1,719 s on 32 vCPUs (Intel Xeon).", "PBEsol relaxation and displacements, in VASP, in the small cell (96 atoms): 262 s on 16 vCPUs (AMD EPYC).", "RPBE relaxation and displacements, in VASP, in the small cell (96 atoms): 389 s on 16 vCPUs (Intel Xeon).", "r²SCAN single point at another spin, in VASP, in the small cell (96 atoms): 140 s on 16 vCPUs (Intel Xeon)."]}